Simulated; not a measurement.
{"material": "perovskite CaTiO₃ with 2 Bi for Ca and 2 Sc for Ti in 8 formula units, with its cations in a quasi-random order, stress-free", "wanted": "its energy against competing phases", "series": ["perovskite CaTiO₃ with 2 M for Ca and 2 Sc for Ti in 8 formula units, with its cations in a quasi-random order, stress-free: M changes", "perovskite ATiO₃ with 2 Bi for A and 2 Sc for Ti in 8 formula units, with its cations in a quasi-random order, stress-free: A changes", "perovskite CaTiO₃ with n times 1 Bi for Ca and 1 Sc for Ti, with its cations in a quasi-random order, stress-free: the share changes"], "method": "Plane-wave PAW DFT in VASP 6.6.1 (a patched build, r10 and r13), at 0 K and without spin, in a neutral periodic cell, Ca₆Bi₂Ti₆Sc₂O₂₄. It has a cutoff of 600 eV, mostly the GW potentials, a correction for Pulay stress, and 8 k-points, moved a quarter of a step off Γ. Its cations' order is the one in that cell whose pair correlations are nearest to a random alloy's. The learned potential PET-MAD searched for distortions from 34 shaken starts, and PBEsol relaxed its lowest 3 minima and went on from the lowest. As the cell repeats, its added Bi and Sc atoms form endless rows of sites under 4 Å apart. Each functional relaxed the atoms and the lattice itself, and went on downhill wherever a vibration at Γ was unstable, alone or with a strain, whose stiffness was taken from the learned potential. So only distortions with this cell's period were tried. PBEsol then relaxed the cell again from forms in which some or all of its oppositely polarised chains of octahedra were made parallel. None ended in another form of this phase that was clearly lower. Each other phase has its own search and relaxations, in a cell and on a k-mesh of its own. HSE06's energies are for the r²SCAN+rVV10 structures, as PBEsol's on a fine k-mesh plus the hybrid's change from it on a coarse one.", "definitions": "A formula unit is that of the undoped host, CaTiO₃, with its share of any added or missing atoms. Energies have no zero-point or thermal part, and no surfaces. A cell's framework is the bonds of the cations on Ti's sites, up to 1.3 times each one's mean length. The cell counts as its phase while it keeps most of the ideal framework's bonds, gains few others, and keeps roughly its shape, so it may be tilted, distorted, or rebuilt around a dopant. Coordinations are Hoppe's effective ones. Other compounds of these elements, which weren't tried, may lie lower.", "known_errors": ["These energies have no check against measurements for such oxides.", "In four cases, finer k-meshes moved these energies by up to 1.5 meV per formula unit (6% of that difference), and HSE06's by up to 4 meV (1% of that one).", "A doped cell is one arrangement, and not an average over them. So the arrangement, and the cell's shape, can decide the sign of a change, and of a trend with the share.", "The learned potential slightly favours polar forms. Of the first 135 cells that were searched again from another seed, two ended lower, by 1 and 4 meV per formula unit. "], "doubts": ["Some of these results are doubtful; see the notes after them."], "a_formula_unit_could_split_into": {"perovskite CaTiO₃": 0.75, "perovskite BiScO₃": 0.25}, "its energy over the compounds into which it could split, in meV per formula unit": {"r²SCAN+rVV10": 94.0, "PBEsol": 87.1, "LDA": 96.9, "HSE06": 93.4, "methods_agree_on_the_sign": "yes"}, "each_phase_in_r²SCAN+rVV10": {"perovskite": {"space_group": "P1", "a_b_c_A": [3.872, 3.876, 3.876], "volume_per_formula_unit_A3": 58.17, "mean_bond_A_and_coordination": {"Bi": [2.389, 6.1], "Ca": [2.459, 7.1], "Ti": [1.952, 5.7], "Sc": [2.07, 5.9]}, "framework's_bonds": {"ideal": 48, "lost": 0, "new": 0}, "largest_shift_from_an_ideal_site_A": 0.66, "HSE06_gap_eV": 3.4}, "perovskite CaTiO₃": {"space_group": "Pnma", "a_b_c_A": [3.813, 3.813, 3.802], "volume_per_formula_unit_A3": 55.25, "mean_bond_A_and_coordination": {"Ca": [2.462, 7.7], "Ti": [1.953, 6.0]}, "framework's_bonds": {"ideal": 24, "lost": 0, "new": 0}, "largest_shift_from_an_ideal_site_A": 0.44, "HSE06_gap_eV": 3.97}, "perovskite BiScO₃": {"space_group": "R3c", "a_b_c_A": [4.076, 4.076, 4.076], "volume_per_formula_unit_A3": 67.71, "mean_bond_A_and_coordination": {"Bi": [2.366, 5.6], "Sc": [2.103, 5.8]}, "framework's_bonds": {"ideal": 24, "lost": 0, "new": 0}, "largest_shift_from_an_ideal_site_A": 0.75, "HSE06_gap_eV": 4.25}}, "notes_on_the_results": {"doubts": ["The perovskite BiScO₃ cell ends in another form in the LDA than in r²SCAN+rVV10 and PBEsol, so their values are for different structures, in which some distances differ by about 0.6 Å or more, even at one volume."]}, "run_times": ["a search with the learned potential PET-MAD, 3 runs (20 to 40 atoms): 93 to 175 s each on 16 vCPUs (AMD EPYC, Intel Xeon).", "PBEsol relaxation in VASP, 16 runs (40 atoms): 212 to 2,483 s each on 32 vCPUs (AMD EPYC, Intel Xeon).", "PBEsol forces on displaced atoms in VASP, 13 runs (40 atoms): 1,298 to 2,636 s each on 32 vCPUs (AMD EPYC, Intel Xeon).", "r²SCAN+rVV10 relaxation in VASP (40 atoms): 1,293 s on 32 vCPUs (AMD EPYC).", "PBEsol permittivity and Born charges by perturbation theory in VASP, 2 runs (40 atoms): 2,320 to 3,297 s each on 32 vCPUs (AMD EPYC).", "r²SCAN+rVV10 forces on displaced atoms in VASP, 8 runs (40 atoms): 822 to 1,385 s each on 32 vCPUs (AMD EPYC, Intel Xeon).", "LDA relaxation in VASP (40 atoms): 477 s on 32 vCPUs (AMD EPYC).", "LDA forces on displaced atoms in VASP, 3 runs (40 atoms): 1,429 to 2,059 s each on 32 vCPUs (AMD EPYC).", "r²SCAN+rVV10 relaxation under constant forces in VASP, 6 runs (40 atoms): 875 to 1,982 s each on 32 vCPUs (AMD EPYC, Intel Xeon).", "PBEsol relaxation under constant forces in VASP, 2 runs (40 atoms): 533 to 1,110 s each on 32 vCPUs (AMD EPYC).", "LDA permittivity and Born charges by perturbation theory in VASP (40 atoms): 2,488 s on 32 vCPUs (AMD EPYC).", "LDA relaxation under constant forces in VASP, 2 runs (40 atoms): 732 to 833 s each on 32 vCPUs (AMD EPYC, Intel Xeon).", "r²SCAN+rVV10 levels on a fine mesh in VASP (40 atoms): 843 s on 32 vCPUs (AMD EPYC).", "PBEsol levels on a fine mesh in VASP, 2 runs (40 atoms): 338 to 601 s each on 32 vCPUs (AMD EPYC, Intel Xeon).", "LDA levels on a fine mesh in VASP (40 atoms): 640 s on 32 vCPUs (AMD EPYC).", "HSE06 single point in VASP, 3 runs (20 to 40 atoms): 455 to 968 s each on 32 vCPUs (AMD EPYC, Intel Xeon).", "dielectric-dependent hybrid single point in VASP (40 atoms): 1,062 s on 32 vCPUs (AMD EPYC).", "PBEsol relaxation in VASP, 7 runs (20 atoms): 103 to 335 s each on 16 vCPUs (AMD EPYC, Intel Xeon).", "PBEsol forces on displaced atoms in VASP, 6 runs (20 atoms): 582 to 1,398 s each on 16 vCPUs (AMD EPYC, Intel Xeon).", "r²SCAN+rVV10 relaxation in VASP, 4 runs (20 atoms): 630 to 1,327 s each on 16 vCPUs (AMD EPYC, Intel Xeon).", "PBEsol permittivity and Born charges by perturbation theory in VASP, 3 runs (20 atoms): 872 to 1,211 s each on 16 vCPUs (AMD EPYC).", "r²SCAN+rVV10 forces on displaced atoms in VASP, 5 runs (20 atoms): 498 to 1,066 s each on 16 vCPUs (AMD EPYC, Intel Xeon).", "LDA relaxation in VASP, 5 runs (20 atoms): 139 to 851 s each on 16 vCPUs (AMD EPYC, Intel Xeon).", "LDA forces on displaced atoms in VASP, 5 runs (20 atoms): 151 to 638 s each on 16 vCPUs (AMD EPYC).", "PBEsol levels on a fine mesh in VASP, 2 runs (20 atoms): 107 to 255 s each on 16 vCPUs (AMD EPYC, Intel Xeon)."]}